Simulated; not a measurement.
{"material": "Fm-3m NiSi₂(110) on P6₃/mmc MoTe₂(0001)", "family": "metals on semiconductors and insulators", "design": {"substrate": "MoTe2", "film": "NiSi2", "fit": 1}, "method": "One abrupt interface between two stoichiometric slabs in vacuum, at 0 K, with the film strained to the substrate. Indices are on the axes of each space group's standard setting. Each crystal was relaxed beforehand in r²SCAN+rVV10 in VASP. The learned potential PET-MAD ranked its faces and endings, and with D3 chose the arrangement, and but for magnetic metals and some other magnets set the film's thinning and inner displacements and each slab's far face, which DFT holds as they are. r²SCAN+rVV10 in our DFT code (PAW, 480 eV, dipole correction) relaxed up to 6 Å on each side of the interface, and the same atoms of each slab alone, for up to three pairs of endings. The values are those of the pair with the highest work of separation less the cost of its two cuts, which is the potential's less what the bare slabs gain in DFT. Band edges are those of the unstrained bulk crystals in HSE06, plus any spin–orbit shift from r²SCAN in VASP, lined up by the atoms' potentials in each slab's middle, and followed to the interface along any field there.", "check_against_measurements": {"summary": "The barriers were compared with published measurements on 249 pairs, whatever face was measured and with a pair's two barriers related by its measured gap, and were 0.45 eV off for electrons and 0.53 for holes (root mean square), with the largest misses on wide gaps. Their differences between two substrates under one metal beat predicting none, though for electrons only narrowly without the gaps of over 5 eV, but those between two metals on one substrate didn't: they were 0.44 eV off against 0.38, though 70% of those measured at 0.2 eV or more had the right sign. The works were compared with those of 62 pairs, mostly from liquid drops on ceramics or glass and then raised by 28% (the median by which the solid metals' calculated surface energies exceed their liquids' measured surface tensions), and were 0.76 J/m² too high on average, most of all on nitrides, SiC and diamond, and their differences were worse than predicting none (1.04 against 0.54 J/m²). The dipole is unchecked. Where two metals' barriers were calculated to differ by 0.65 eV or more, the measured difference was typically a third of that, so a ranking of metals is the calculation's, and may not hold in real contacts. The 25 electron barriers that were calculated at 0.6 eV or less, with 1.5 eV or more for holes, were 0.5 eV too low on average. About a fifth of the library was added after this comparison: most of its magnets, ordered alloys and semimetals, every crystal of over 24 atoms, and those with Pr, Nd or a noble gas. Eleven electron barriers with those metals, seven of them Cr's, were then 0.77 eV off, or 0.43 without Cr on BN, which was 2.2 eV too low. Three more were stopped unfinished.", "properties": {"electron barrier": {"bar": "missed, with an error in a change of substrate of 0.63 eV, against a bar of 0.40 and 1.31 for predicting no change", "least_change_taken_as_resolved": "0.65 eV"}, "hole barrier": {"bar": "missed, with an error in a change of substrate of 0.80 eV, against a bar of 0.40 and 1.71 for predicting no change", "least_change_taken_as_resolved": "0.8 eV"}}, "failed": {"a barrier's change between two metals on one substrate": "an error of 0.44 eV, against a bar of 0.40 and 0.38 for predicting no change", "work of separation": "an error in a change of 1.04 J/m², against a bar of 0.45 and 0.54 for predicting no change"}}, "known_limit": "Against measurements of liquid metals on crystals with a gap, this method's works of separation did worse than predicting no change. They are those of ideal, clean faces, and can be many times the measured ones, above all on diamond, SiC and nitrides.", "warnings": ["Nothing tests how far the two crystals would react in time, or whether this interface could be grown. Other faces, endings or oxygen contents can give very different values."], "substrate": {"formula": "MoTe2", "space_group": "P6_3/mmc", "lattice_lengths_A": [3.546, 3.546, 14.239], "face": "(0001)", "cells_in_the_ending": 1, "outer_planes_before_relaxing": "Te, Mo at 1.8 Å", "on_the_relaxed_bare_face": "each element's outermost atom lies at a depth of 0.0 Å for Te and 1.8 Å for Mo", "hse06_gap_eV": 1.21, "r2scan_rvv10_gap_without_spin_orbit_coupling_eV": 0.9, "spin_orbit_coupling_included": true, "bare_ionisation_energy_eV": 5.14, "bare_electron_affinity_eV": 3.93}, "film": {"formula": "NiSi2", "space_group": "Fm-3m", "lattice_lengths_A": [5.375, 5.375, 5.375], "face": "(110)", "cells_in_the_ending": 1, "outer_planes_before_relaxing": "NiSi₂, NiSi₂ at 1.9 Å", "on_the_relaxed_bare_face": "each element's outermost atom lies at a depth of 0.0 Å for Si and 0.1 Å for Ni", "note": "The lattice lengths are the unstrained crystal's, and the bare levels the strained film's.", "bare_work_function_eV": 4.68}, "fit": "6 cells of NiSi₂(110) on 11 of MoTe₂(0001), with [1-1-1] along [5-4-10], in 119.8 Å² and 258 atoms; the film is strained by +2.1% and −4.3% in the plane and +1.0% along its normal", "values": {"electron_barrier_eV": 0.56, "hole_barrier_eV": 0.65, "work_of_separation_J_per_m2": 0.42, "shortest_distance_across_A": 3.19, "interface_dipole_eV": 0.19}, "standard_errors": {}, "definitions": {"electron_barrier_eV": "The substrate's conduction edge less the Fermi level.", "hole_barrier_eV": "The Fermi level less the substrate's valence edge.", "work_of_separation_J_per_m2": "The energy to part the interface into two relaxed slabs, with the film still strained.", "shortest_distance_across_A": "The shortest distance between an atom of the substrate and one of the film.", "interface_dipole_eV": "How far joining raises the film's levels against the substrate's, from where a common vacuum level puts them."}, "search": ["the learned potential PET-MAD, with D3's dispersion, relaxed 32 placings, and has a work of separation of 0.52 J/m² for this one", "MoTe₂ ends, before relaxing and in one cell of its face, in Te, Mo at 1.8 Å", "NiSi₂ ends, before relaxing and in one cell of its face, in NiSi₂, NiSi₂ at 1.9 Å"], "other_endings": [], "bonding": "shortest distance across 3.19 Å (Ni–Te, the film's atom first); contacts within 1.17 times their covalent radii and 0.7 Å of both atoms' shortest: none", "structure": {"cell_A": [[-1.773, 9.212, 0.0], [-12.41, -3.071, 0.0], [0.0, 0.0, 53.76]], "symbols": "Te Mo Te Te Mo Te Te Mo Te Te Mo Te Te Mo Te Te Mo Te Te Mo Te Te Mo Te Te Mo Te Te Mo Te Te Mo Te Te Mo Te Te Mo Te Te Mo Te Te Mo Te Te Mo Te Te Mo Te Te Mo Te Te Mo Te Te Mo Te Te Mo Te Te Mo Te Te Mo Te Te Mo Te Te Mo Te Te Mo Te Te Mo Te Te Mo Te Te Mo Te Te Mo Te Te Mo Te Te Mo Te Te Mo Te Te Mo Te Te Mo Te Te Mo Te Te Mo Te Te Mo Te Te Mo Te Te Mo Te Te Mo Te Te Mo Te Te Mo Te Te Mo Te Ni Si Si Ni Si Si Ni Si Si Ni Si Si Ni Si Si Ni Si Si Ni Si Si Ni Si Si Ni Si Si Ni Si Si Ni Si Si Ni Si Si Ni Si Si Ni Si Si Ni Si Si Ni Si Si Ni Si Si Ni Si Si Ni Si Si Ni Si Si Ni Si Si Ni Si Si Ni Si Si Ni Si Si Ni Si Si Ni Si Si Ni Si Si Ni Si Si Ni Si Si Ni Si Si Ni Si Si Ni Si Si Ni Si Si Ni Si Si Ni Si Si Ni Si Si Ni Si Si Ni Si Si Ni Si Si Ni Si Si Ni Si Si Ni Si Si", "substrate_atoms": 132, "positions_from_the_learned_potential_A": [[-8.87, 1.02, 7.08], [-10.64, 2.05, 8.87], [-8.87, 1.02, 10.67], [-10.64, 2.05, 14.14], [-8.86, 1.02, 15.94], [-10.64, 2.05, 17.74], [-8.86, 1.02, 21.26], [-10.64, 2.05, 23.06], [-8.86, 1.02, 24.85], [-10.62, 2.08, 28.36], [-8.87, 1.04, 30.17], [-10.66, 2.06, 31.95], [-10.64, 4.09, 7.08], [-12.42, 5.12, 8.87], [-10.64, 4.09, 10.67], [-12.41, 5.12, 14.14], [-10.64, 4.09, 15.94], [-12.41, 5.12, 17.74], [-10.64, 4.09, 21.26], [-12.41, 5.12, 23.06], [-10.64, 4.09, 24.85], [-12.39, 5.14, 28.35], [-10.64, 4.12, 30.17], [-12.44, 5.14, 31.93], [-5.32, 1.02, 7.08], [-7.1, 2.05, 8.87], [-5.32, 1.02, 10.67], [-7.09, 2.05, 14.14], [-5.32, 1.02, 15.94], [-7.09, 2.05, 17.74], [-5.32, 1.02, 21.26], [-7.09, 2.05, 23.06], [-5.32, 1.02, 24.85], [-7.1, 2.06, 28.37], [-5.31, 1.03, 30.15], [-7.08, 2.05, 31.96], [-7.1, 4.09, 7.08], [-8.87, 5.12, 8.87], [-7.1, 4.09, 10.67], [-8.86, 5.12, 14.14], [-7.09, 4.09, 15.94], [-8.86, 5.12, 17.74], [-7.09, 4.09, 21.26], [-8.86, 5.12, 23.06], [-7.09, 4.09, 24.85], [-8.86, 5.14, 28.38], [-7.09, 4.1, 30.17], [-8.85, 5.14, 31.98], [-8.87, 7.17, 7.08], [-8.87, -1.02, 8.87], [-8.87, 7.16, 10.67], [-8.86, -1.02, 14.14], [-8.86, 7.17, 15.94], [-8.86, -1.02, 17.74], [-8.86, 7.17, 21.26], [-8.86, -1.02, 23.06], [-8.86, 7.17, 24.85], [-8.85, -1.0, 28.37], [-8.86, 7.18, 30.19], [-8.88, -1.0, 31.97], [-1.78, 1.02, 7.08], [-3.55, 2.05, 8.87], [-1.78, 1.02, 10.67], [-3.55, 2.05, 14.14], [-1.77, 1.02, 15.94], [-3.55, 2.05, 17.74], [-1.77, 1.02, 21.26], [-3.55, 2.05, 23.06], [-1.77, 1.02, 24.85], [-3.56, 2.06, 28.33], [-1.77, 1.04, 30.11], [-3.53, 2.06, 31.91], [-3.55, 4.09, 7.08], [-5.33, 5.12, 8.87], [-3.55, 4.09, 10.67], [-5.32, 5.12, 14.14], [-3.55, 4.09, 15.94], [-5.32, 5.12, 17.74], [-3.55, 4.09, 21.26], [-5.32, 5.12, 23.06], [-3.55, 4.09, 24.85], [-5.34, 5.12, 28.34], [-3.54, 4.11, 30.11], [-5.29, 5.13, 31.92], [-5.32, 7.17, 7.08], [-5.33, -1.02, 8.87], [-5.32, 7.16, 10.67], [-5.32, -1.02, 14.14], [-5.32, 7.17, 15.94], [-5.32, -1.02, 17.74], [-5.32, 7.17, 21.26], [-5.32, -1.02, 23.06], [-5.32, 7.17, 24.85], [-5.33, -1.01, 28.36], [-5.31, 7.18, 30.12], [-5.28, -1.01, 31.95], [-10.64, -2.05, 7.08], [-12.42, -1.02, 8.87], [-10.64, -2.05, 10.67], [-12.41, -1.02, 14.14], [-10.64, -2.05, 15.94], [-12.41, -1.02, 17.74], [-10.64, -2.05, 21.26], [-12.41, -1.02, 23.06], [-10.64, -2.05, 24.85], [-12.4, -1.0, 28.33], [-10.64, -2.02, 30.15], [-12.44, -0.99, 31.91], [-12.42, 1.02, 7.08], [-1.78, 5.12, 8.87], [-12.42, 1.02, 10.67], [-1.77, 5.12, 14.14], [-12.41, 1.02, 15.94], [-1.77, 5.12, 17.74], [-12.41, 1.02, 21.26], [-1.77, 5.12, 23.06], [-12.41, 1.02, 24.85], [-1.77, 5.13, 28.32], [-12.41, 1.05, 30.12], [-1.78, 5.14, 31.9], [-1.78, 7.17, 7.08], [-3.55, 8.19, 8.87], [-1.78, 7.16, 10.67], [-3.55, 8.19, 14.14], [-1.77, 7.17, 15.94], [-3.55, 8.19, 17.74], [-1.77, 7.17, 21.26], [-3.55, 8.19, 23.06], [-1.77, 7.17, 24.85], [-3.55, 8.2, 28.32], [-1.77, 7.19, 30.11], [-3.54, 8.21, 31.9], [-9.15, -0.9, 46.57], [-9.5, 1.47, 46.67], [-7.91, 3.37, 46.68], [-8.7, 2.43, 44.61], [-6.45, 2.16, 44.76], [-8.3, 0.13, 44.77], [-9.14, -0.9, 42.8], [-9.55, 1.39, 42.8], [-7.85, 3.47, 42.8], [-8.7, 2.43, 40.91], [-6.44, 2.17, 40.91], [-8.3, 0.13, 40.91], [-9.14, -0.9, 38.99], [-9.55, 1.39, 39.02], [-7.84, 3.46, 39.01], [-8.7, 2.42, 37.2], [-6.44, 2.17, 37.05], [-8.31, 0.11, 37.02], [-9.14, -0.91, 35.14], [-9.48, 1.48, 35.17], [-7.89, 3.37, 35.16], [-2.94, 0.63, 46.57], [-3.29, 3.0, 46.67], [-1.7, 4.91, 46.68], [-2.5, 3.96, 44.61], [-12.65, 0.63, 44.76], [-2.09, 1.67, 44.77], [-2.94, 0.64, 42.8], [-3.35, 2.92, 42.8], [-1.64, 5.0, 42.8], [-2.49, 3.96, 40.91], [-12.65, 0.64, 40.91], [-2.09, 1.66, 40.91], [-2.94, 0.64, 39.01], [-3.35, 2.92, 39.01], [-1.64, 5.0, 39.01], [-2.49, 3.96, 37.21], [-12.64, 0.63, 37.05], [-2.09, 1.66, 37.04], [-2.94, 0.63, 35.23], [-3.29, 3.01, 35.14], [-1.7, 4.9, 35.13], [-11.81, 1.66, 46.57], [-12.16, 4.03, 46.67], [-10.57, 5.93, 46.68], [-11.36, 4.99, 44.61], [-9.11, 4.72, 44.76], [-10.96, 2.69, 44.77], [-11.8, 1.66, 42.8], [-12.21, 3.95, 42.8], [-10.51, 6.02, 42.8], [-11.36, 4.99, 40.91], [-9.1, 4.73, 40.91], [-10.96, 2.68, 40.91], [-11.8, 1.67, 39.01], [-12.21, 3.95, 39.01], [-10.51, 6.03, 39.02], [-11.35, 4.99, 37.2], [-9.09, 4.73, 37.02], [-10.96, 2.68, 37.04], [-11.8, 1.64, 35.21], [-12.16, 4.01, 35.15], [-10.58, 5.91, 35.16], [-5.6, 3.19, 46.57], [-5.95, 5.56, 46.67], [-4.36, 7.47, 46.68], [-5.16, 6.52, 44.61], [-2.9, 6.25, 44.76], [-4.75, 4.22, 44.77], [-5.6, 3.2, 42.8], [-6.01, 5.48, 42.8], [-4.3, 7.56, 42.8], [-5.15, 6.52, 40.91], [-2.9, 6.26, 40.91], [-4.75, 4.22, 40.91], [-5.59, 3.19, 39.01], [-6.01, 5.48, 39.02], [-4.3, 7.56, 39.01], [-5.17, 6.52, 37.2], [-2.91, 6.26, 37.06], [-4.75, 4.23, 37.05], [-5.59, 3.21, 35.24], [-5.94, 5.58, 35.13], [-4.36, 7.47, 35.14], [-2.06, 7.29, 46.57], [-0.64, 0.45, 46.67], [-11.45, -0.72, 46.68], [-12.25, -1.67, 44.61], [-9.99, -1.93, 44.76], [-13.62, 5.25, 44.77], [-2.05, 7.29, 42.8], [-0.69, 0.36, 42.8], [-11.39, -0.63, 42.8], [-12.24, -1.67, 40.91], [-9.99, -1.92, 40.91], [-13.62, 5.24, 40.91], [-2.05, 7.29, 39.01], [-0.69, 0.37, 39.01], [-11.39, -0.63, 39.02], [-12.23, -1.66, 37.19], [-9.97, -1.92, 37.01], [-13.62, 5.24, 37.05], [-2.05, 7.27, 35.25], [-0.63, 0.42, 35.15], [-11.46, -0.73, 35.14], [-8.26, 5.75, 46.57], [-6.84, -1.09, 46.67], [-5.25, 0.81, 46.68], [-6.04, -0.13, 44.61], [-3.79, -0.4, 44.76], [-7.41, 6.78, 44.77], [-8.26, 5.75, 42.8], [-6.89, -1.17, 42.8], [-5.19, 0.91, 42.8], [-6.04, -0.13, 40.91], [-3.78, -0.39, 40.91], [-7.41, 6.78, 40.91], [-8.26, 5.75, 39.0], [-6.89, -1.18, 39.02], [-5.19, 0.9, 39.01], [-6.05, -0.14, 37.2], [-3.79, -0.39, 37.05], [-7.42, 6.77, 37.03], [-8.26, 5.76, 35.17], [-6.82, -1.07, 35.15], [-5.24, 0.83, 35.15]], "relaxed_positions_A": [[-8.87, 1.02, 7.08], [-10.64, 2.05, 8.87], [-8.87, 1.02, 10.67], [-10.64, 2.05, 14.14], [-8.86, 1.02, 15.94], [-10.64, 2.05, 17.74], [-8.86, 1.02, 21.26], [-10.64, 2.05, 23.06], [-8.86, 1.02, 24.85], [-10.61, 2.09, 28.33], [-8.87, 1.05, 30.15], [-10.68, 2.07, 31.91], [-10.64, 4.09, 7.08], [-12.42, 5.12, 8.87], [-10.64, 4.09, 10.67], [-12.41, 5.12, 14.14], [-10.64, 4.09, 15.94], [-12.41, 5.12, 17.74], [-10.64, 4.09, 21.26], [-12.41, 5.12, 23.06], [-10.64, 4.09, 24.85], [-12.39, 5.15, 28.31], [-10.64, 4.13, 30.14], [-12.45, 5.15, 31.89], [-5.32, 1.02, 7.08], [-7.1, 2.05, 8.87], [-5.32, 1.02, 10.67], [-7.09, 2.05, 14.14], [-5.32, 1.02, 15.94], [-7.09, 2.05, 17.74], [-5.32, 1.02, 21.26], [-7.09, 2.05, 23.06], [-5.32, 1.02, 24.85], [-7.11, 2.06, 28.34], [-5.32, 1.03, 30.11], [-7.07, 2.05, 31.93], [-7.1, 4.09, 7.08], [-8.87, 5.12, 8.87], [-7.1, 4.09, 10.67], [-8.86, 5.12, 14.14], [-7.09, 4.09, 15.94], [-8.86, 5.12, 17.74], [-7.09, 4.09, 21.26], [-8.86, 5.12, 23.06], [-7.09, 4.09, 24.85], [-8.86, 5.15, 28.36], [-7.09, 4.11, 30.14], [-8.85, 5.14, 31.95], [-8.87, 7.17, 7.08], [-8.87, -1.02, 8.87], [-8.87, 7.16, 10.67], [-8.86, -1.02, 14.14], [-8.86, 7.17, 15.94], [-8.86, -1.02, 17.74], [-8.86, 7.17, 21.26], [-8.86, -1.02, 23.06], [-8.86, 7.17, 24.85], [-8.85, -0.99, 28.35], [-8.87, 7.19, 30.16], [-8.9, -1.0, 31.96], [-1.78, 1.02, 7.08], [-3.55, 2.05, 8.87], [-1.78, 1.02, 10.67], [-3.55, 2.05, 14.14], [-1.77, 1.02, 15.94], [-3.55, 2.05, 17.74], [-1.77, 1.02, 21.26], [-3.55, 2.05, 23.06], [-1.77, 1.02, 24.85], [-3.56, 2.05, 28.28], [-1.77, 1.03, 30.06], [-3.52, 2.05, 31.87], [-3.55, 4.09, 7.08], [-5.33, 5.12, 8.87], [-3.55, 4.09, 10.67], [-5.32, 5.12, 14.14], [-3.55, 4.09, 15.94], [-5.32, 5.12, 17.74], [-3.55, 4.09, 21.26], [-5.32, 5.12, 23.06], [-3.55, 4.09, 24.85], [-5.34, 5.12, 28.3], [-3.54, 4.1, 30.07], [-5.29, 5.13, 31.88], [-5.32, 7.17, 7.08], [-5.33, -1.02, 8.87], [-5.32, 7.16, 10.67], [-5.32, -1.02, 14.14], [-5.32, 7.17, 15.94], [-5.32, -1.02, 17.74], [-5.32, 7.17, 21.26], [-5.32, -1.02, 23.06], [-5.32, 7.17, 24.85], [-5.34, -1.02, 28.32], [-5.31, 7.17, 30.08], [-5.28, -1.01, 31.91], [-10.64, -2.05, 7.08], [-12.42, -1.02, 8.87], [-10.64, -2.05, 10.67], [-12.41, -1.02, 14.14], [-10.64, -2.05, 15.94], [-12.41, -1.02, 17.74], [-10.64, -2.05, 21.26], [-12.41, -1.02, 23.06], [-10.64, -2.05, 24.85], [-12.4, -1.0, 28.28], [-10.64, -2.02, 30.11], [-12.44, -0.99, 31.86], [-12.42, 1.02, 7.08], [-1.78, 5.12, 8.87], [-12.42, 1.02, 10.67], [-1.77, 5.12, 14.14], [-12.41, 1.02, 15.94], [-1.77, 5.12, 17.74], [-12.41, 1.02, 21.26], [-1.77, 5.12, 23.06], [-12.41, 1.02, 24.85], [-1.77, 5.13, 28.27], [-12.42, 1.05, 30.07], [-1.78, 5.14, 31.85], [-1.78, 7.17, 7.08], [-3.55, 8.19, 8.87], [-1.78, 7.16, 10.67], [-3.55, 8.19, 14.14], [-1.77, 7.17, 15.94], [-3.55, 8.19, 17.74], [-1.77, 7.17, 21.26], [-3.55, 8.19, 23.06], [-1.77, 7.17, 24.85], [-3.55, 8.2, 28.27], [-1.78, 7.18, 30.06], [-3.54, 8.21, 31.86], [-9.15, -0.91, 46.63], [-9.5, 1.46, 46.74], [-7.9, 3.37, 46.74], [-8.7, 2.42, 44.67], [-6.44, 2.15, 44.83], [-8.3, 0.12, 44.83], [-9.14, -0.9, 42.87], [-9.55, 1.38, 42.86], [-7.85, 3.46, 42.86], [-8.7, 2.42, 40.97], [-6.44, 2.16, 40.97], [-8.3, 0.12, 40.97], [-9.14, -0.91, 39.04], [-9.54, 1.39, 39.08], [-7.85, 3.45, 39.07], [-8.7, 2.41, 37.24], [-6.43, 2.18, 37.09], [-8.31, 0.09, 37.05], [-9.13, -0.92, 35.14], [-9.47, 1.47, 35.2], [-7.91, 3.36, 35.2], [-2.94, 0.63, 46.63], [-3.29, 3.0, 46.74], [-1.7, 4.9, 46.74], [-2.49, 3.96, 44.67], [-12.65, 0.62, 44.83], [-2.09, 1.66, 44.83], [-2.94, 0.63, 42.87], [-3.35, 2.92, 42.86], [-1.64, 4.99, 42.86], [-2.49, 3.96, 40.97], [-12.65, 0.63, 40.97], [-2.09, 1.65, 40.97], [-2.94, 0.63, 39.06], [-3.34, 2.92, 39.08], [-1.65, 4.99, 39.08], [-2.49, 3.96, 37.25], [-12.64, 0.63, 37.1], [-2.09, 1.66, 37.1], [-2.94, 0.65, 35.27], [-3.29, 3.02, 35.2], [-1.7, 4.9, 35.18], [-11.81, 1.65, 46.63], [-12.16, 4.02, 46.74], [-10.56, 5.93, 46.74], [-11.36, 4.98, 44.67], [-9.1, 4.71, 44.83], [-10.96, 2.68, 44.83], [-11.8, 1.65, 42.87], [-12.21, 3.94, 42.86], [-10.51, 6.02, 42.86], [-11.36, 4.98, 40.97], [-9.1, 4.72, 40.97], [-10.96, 2.68, 40.97], [-11.8, 1.66, 39.06], [-12.2, 3.95, 39.07], [-10.51, 6.01, 39.08], [-11.35, 4.98, 37.24], [-9.08, 4.73, 37.06], [-10.96, 2.66, 37.09], [-11.79, 1.62, 35.24], [-12.15, 4.0, 35.2], [-10.58, 5.89, 35.19], [-5.6, 3.19, 46.63], [-5.95, 5.56, 46.74], [-4.36, 7.46, 46.74], [-5.15, 6.51, 44.67], [-2.9, 6.25, 44.83], [-4.75, 4.22, 44.83], [-5.6, 3.19, 42.87], [-6.01, 5.48, 42.86], [-4.3, 7.55, 42.86], [-5.15, 6.52, 40.97], [-2.89, 6.26, 40.97], [-4.75, 4.21, 40.97], [-5.59, 3.19, 39.06], [-6.0, 5.48, 39.08], [-4.31, 7.55, 39.08], [-5.16, 6.52, 37.24], [-2.9, 6.26, 37.11], [-4.75, 4.22, 37.1], [-5.6, 3.22, 35.26], [-5.94, 5.6, 35.18], [-4.35, 7.49, 35.2], [-2.06, 7.28, 46.63], [-0.63, 0.44, 46.74], [-11.45, -0.73, 46.74], [-12.25, -1.67, 44.67], [-9.99, -1.94, 44.83], [-13.61, 5.24, 44.83], [-2.05, 7.28, 42.87], [-0.69, 0.36, 42.86], [-11.39, -0.64, 42.86], [-12.24, -1.67, 40.97], [-9.99, -1.93, 40.97], [-13.62, 5.24, 40.97], [-2.05, 7.29, 39.07], [-0.68, 0.37, 39.07], [-11.4, -0.64, 39.07], [-12.23, -1.67, 37.23], [-9.96, -1.92, 37.05], [-13.62, 5.23, 37.11], [-2.04, 7.26, 35.29], [-0.63, 0.41, 35.19], [-11.46, -0.75, 35.18], [-8.26, 5.74, 46.63], [-6.84, -1.1, 46.74], [-5.25, 0.81, 46.74], [-6.04, -0.14, 44.67], [-3.79, -0.4, 44.83], [-7.41, 6.78, 44.83], [-8.26, 5.75, 42.87], [-6.89, -1.18, 42.86], [-5.19, 0.9, 42.86], [-6.04, -0.14, 40.97], [-3.78, -0.39, 40.97], [-7.41, 6.77, 40.97], [-8.26, 5.74, 39.05], [-6.88, -1.17, 39.07], [-5.2, 0.89, 39.07], [-6.05, -0.14, 37.23], [-3.78, -0.38, 37.1], [-7.43, 6.76, 37.07], [-8.26, 5.76, 35.19], [-6.81, -1.07, 35.18], [-5.24, 0.84, 35.2]], "largest_force_eV_per_A": 0.019}, "run_times": ["structure search with the learned potential PET-MAD and D3 (258 atoms): 406 s on 16 vCPUs (AMD EPYC).", "r²SCAN+rVV10 potentials and edges of a bulk crystal in our DFT code (6 atoms): 4 s on 16 vCPUs (AMD EPYC).", "HSE06 band edges of a bulk crystal in our DFT code (6 atoms): 31 s on 16 vCPUs (Intel Xeon).", "r²SCAN+rVV10 relaxation of a slab in our DFT code, 3 runs (126 to 258 atoms): 98 to 1,258 s each on 16 vCPUs (AMD EPYC).", "r²SCAN+rVV10 single point of a slab in our DFT code (258 atoms): 582 s on 60 vCPUs (AMD EPYC).", "r²SCAN+rVV10 single point of a slab in our DFT code, 2 runs (126 to 132 atoms): 183 to 278 s each on 16 vCPUs (AMD EPYC)."]}